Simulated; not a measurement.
{"formula": "CaAg5SbO6", "space_group": "P-31c", "property": "elastic stiffness", "method": {"name": "r²SCAN, from the stresses under strains of about 1% with the atoms relaxed, at 0 K", "program": "dft", "known_error": "In our tests of r²SCAN on semiconductors and insulators without moments, the bulk modulus was typically 6% from the measured one (167 crystals), and the shear modulus 4%, mostly too high (57)."}, "notes": ["The constants are the independent ones, in Voigt's notation, with x along a and y in the plane of a and b.", "The first three moduli are a polycrystal's, as Hill's means of Reuss's and Voigt's bounds, and they give the sound speeds and the Debye temperature. The hydrostatic bulk modulus is a single crystal's, in the limit of zero pressure. The minimum conductivity is Cahill's estimate of what vibrations alone would carry in the same solid fully disordered, at high temperature, and isn't the crystal's.", "An elastically stable crystal can still have unstable vibrations.", "The values leave out spin–orbit coupling.", "The remaining notes are on the crystal's structure and ground state.", "r²SCAN puts Cu's and Ag's filled d levels too high, so such a compound's gap is typically 0.8 to 1.5 eV too narrow, and can close."], "caution": "Some of these results are doubtful; see the notes after them.", "structure": {"cell": {"a": 5.912, "c": 12.333}, "sites": [["Ag", "4e", 0, 0, 0.1196], ["Ag", "6g", 0.5, 0, 0], ["Ca", "2c", "1/3", "2/3", 0.25], ["Sb", "2d", "2/3", "1/3", 0.25], ["O", "12i", 0.0423, 0.3975, 0.6589]], "relaxed_in": "r²SCAN", "starting_structure": "a guess, made by putting other elements into another crystal's structure, and relaxing or resizing it with learned potentials"}, "values": {"bulk_modulus_GPa": 113, "shear_modulus_GPa": 26.0, "young_modulus_GPa": 72.3, "poisson_ratio": 0.39, "elastically_stable": true, "elastic_constants_GPa": {"C11": 145, "C12": 95.1, "C13": 76.8, "C33": 242, "C44": 15.2, "C15": 1.2}, "density_g_per_cm3": 7.09, "hydrostatic_bulk_modulus_GPa": 111, "bulk_modulus_bounds_GPa": [111, 114], "shear_modulus_bounds_GPa": [22.0, 30.0], "universal_anisotropy_index": 1.9, "bulk_over_shear_modulus": 4.34, "young_moduli_along_x_y_z_GPa": [78.8, 78.8, 193], "linear_compressibilities_along_x_y_z_per_TPa": [3.57, 3.57, 1.86], "longitudinal_sound_speed_km_per_s": 4.56, "transverse_sound_speed_km_per_s": 1.91, "mean_sound_speed_km_per_s": 2.16, "debye_temperature_K": 265, "minimum_lattice_thermal_conductivity_W_per_m_K": 0.79}, "ground_state": {"method": "r²SCAN", "program": "dft", "energy_above_hull_meV_per_atom": 0, "magnetic_order": "none"}, "notes_on_the_results": {"notes": ["The crystal is so anisotropic that its polycrystal's shear modulus, and what follows from that, is only a rough guide."]}, "run_times": {"this_property": ["r²SCAN relaxation in a fixed cell for the elastic constants, 5 runs (26 atoms, 196 k-points): from 16 s (2 steps) to 4.1 min (4 steps) on 16 vCPUs, summing to 8.1 min."]}}